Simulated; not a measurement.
{"formula": "Ba3Ca2Ge2N6", "space_group": "C2/c", "property": "orbital make-up of the electronic states", "method": {"name": "r²SCAN, with Löwdin's projections of the states", "program": "our DFT code", "known_error": "In our tests on 61 crystals, our DFT code and VASP agreed within 0.05 eV on a centre and 1 point on a share nine times in ten, but another choice of orbitals often changes a share by 10 to 60% of itself, and typically moves a centre by 0.1 eV, or by 0.3 for an early metal's d and 0.7 for a metal's p."}, "notes": ["Our DFT code projects the states on free atoms' orbitals, made orthogonal by Löwdin's method, and our own script averages over energy, so counts and shares are approximate.", "A shell's centre is the mean energy of the middle 80% of its filled states, over all its element's atoms, and its marks are the means around their 10% and 90% points. Its count includes its share of the bonds, so a formally empty shell has one too.", "What a shell has below the lowest energy that is counted, as in the 2s bands of N, O and F, is left out, so its count can be short.", "Energies are from the valence-band top, and states are counted down to −12 eV, or −17 for Ba 5p and Ge 4s. A shell may have gaps between its marks, so its centre is a mean and needn't be a level. Weight in a distant band can pull a mark far out, and the centre too.", "The shares of the highest filled and the lowest empty state are means over any states that are degenerate with them. Those within 0.3 eV can differ, since a flatter band nearby can outweigh that state.", "The empty d shells of Ba and Ca are projected on for the shares, and not for the counts.", "The d shells of Ba and Ca are wide enough to take in part of the neighbours' states, so their weight in the filled states can be too high.", "These states are calculated without spin–orbit coupling, which would split Ba 5p.", "The remaining notes are on the crystal's structure and ground state.", "The gap in r²SCAN is typically 20 to 30% too narrow, by our tests."], "caution": "Some of these results are doubtful; see the notes after them.", "values": {"filled_shells": {"Ba 5p": {"electrons_per_atom": 5.9, "centre_eV": -12.19, "lower_mark_eV": -13.6, "upper_mark_eV": -11.2}, "Ge 4s": {"electrons_per_atom": 1.0, "centre_eV": -10.05, "lower_mark_eV": -16.0, "upper_mark_eV": -5.4}, "Ge 4p": {"electrons_per_atom": 1.3, "centre_eV": -3.31, "lower_mark_eV": -7.3, "upper_mark_eV": -2.1}, "N 2p": {"electrons_per_atom": 4.6, "centre_eV": -1.59, "lower_mark_eV": -4.4, "upper_mark_eV": -0.4}}, "shares_within_0.3_eV_of_the_valence_band_top_percent": {"N 2p": 85, "Ba 5d": 6, "Ca 3d": 4, "the rest": 5}, "shares_within_0.3_eV_of_the_conduction_band_bottom_percent": {"Ba 5d": 18, "Ca 3d": 16, "N 2p": 6, "Ge 4s": 2, "Ge 4p": 1, "the rest": 57}, "shares_of_the_highest_filled_state_percent": {"N 2p": 89, "Ca 3d": 4, "Ba 5d": 3, "the rest": 4}, "shares_of_the_lowest_empty_state_percent": {"Ca 3d": 15, "Ba 5d": 14, "N 2p": 2, "Ge 4s": 2, "Ge 4p": 1, "the rest": 66}}, "structure": {"cell": {"a": 10.241, "b": 6.894, "c": 13.647, "beta": 101.2}, "sites": [["Ba", "4e", 0, 0.1021, 0.25], ["Ba", "8f", 0.0571, 0.2373, 0.992], ["Ca", "8f", 0.152, 0.4325, 0.7187], ["Ge", "8f", 0.2194, 0.3584, 0.4181], ["N", "8f", 0.0547, 0.4653, 0.3682], ["N", "8f", 0.164, 0.0957, 0.6673], ["N", "8f", 0.2088, 0.081, 0.4432]], "relaxed_in": "r²SCAN", "starting_structure": "a guess, made by putting other elements into another crystal's structure, and relaxing or resizing it with learned potentials"}, "ground_state": {"method": "r²SCAN", "program": "our DFT code", "energy_above_hull_meV_per_atom": 0, "magnetic_order": "none"}, "notes_on_the_results": {"notes": ["The highest energy at which Ba 5p holds most of the states is −11.19 eV, and the next band begins 4.65 eV above that.", "The rest of the states lies in shells that aren't named, such as most elements' outer s, or in no orbital, as between the atoms. At the conduction-band bottom it is so large that the named shells are a poor description. Most metals' empty p shells aren't projected on, so their neighbours' counts and shares take in part of that weight."]}, "run_times": {"this_property": ["Our DFT code, r²SCAN single point with density of states, 2 runs (26 atoms, 75 k-points, 500-point k-mesh for the density of states): 84 to 90 s each on 16 vCPUs (AMD EPYC).", "Of these, the runs added for the analysis of the shells (methods run: r²SCAN) used 22 vCPU-minutes.", "Of these, the runs added for the analysis of the band edges (methods run: r²SCAN) used 24 vCPU-minutes.", "A calculation may also rest on runs that weren't added for it."]}}